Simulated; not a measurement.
{"title": "Ordered monolayers of R–NH₂ (R = octyl) on bare β-Mo₂N(001), with an N-rich top layer", "method": "Plane-wave PAW DFT in VASP 6.6.1, at 0 K with no vibrations. rev-vdW-DF2 relaxed the structures, and r²SCAN+rVV10, optB88-vdW and BEEF-vdW are single points on those. The three vdW-DFs use VASP's recommended PAW datasets at 500 eV, and r²SCAN+rVV10 harder ones at 600 eV. The single points have real-space projectors, a dipole correction and on a metal a finer mesh of k-points than the relaxations. Smearing is Gaussian, of 0.15 eV on a metal and otherwise 0.03, and energies are extrapolated to none. At each density, rigid molecules with extended chains were packed from random starts, the learned potential PET-MAD-S with D3 relaxed and varied the best of those, and DFT relaxed the lowest few. The free molecule is the lowest of up to four conformers, with its chain extended.", "known_errors": "This kind of calculation missed our marks against measured monolayers, each of which was compared at its measured density, or else at the one with the lowest energy per molecule. For 33 layers the change of work function was off by 0.5 to 0.6 eV (69 to 87%, by the functional), mostly too negative, which is about as poor as guessing one value. Only 8 of those were measured from a clean face, and there rev-vdW-DF2 was off by 0.4 eV (56%). The tilts of 22 were off by 23° (109%), mostly too large. The thicknesses of 13 were off by 18%, and the densities of 18 by 19%, both mostly too small. The energies are unchecked. A second, harder search of 55 random layers found a packing over 0.1 eV lower for 3 of them, by up to 0.3 eV (16%). It moved their changes of work function, which depend strongly on the packing, by about 0.14 eV (12%) on average, and by up to 1.6 eV. Finer k-points moved 16 layers' energies by at most 0.02 eV (0.3% on average). The layer is a perfect crystal with at most three molecules in its cell, on a flat face. So small a cell can space the heads unevenly, which overstates a layer's crowding. A real layer has disordered chains, domains and pinholes, and may rebuild the face, as thiolates do on Cu, Ag and Au by binding adatoms. The search started from the stated form of the head, with acidic protons free to move, so another form may be lower. No barrier to forming the layer, or to its falling apart, was calculated. The energies leave out the entropy that a gas loses on binding, and any solvent, so they don't by themselves say which density forms. ", "face": {"name": "bare β-Mo₂N(001), with an N-rich top layer", "made": "The slab was cut from the bulk crystal, with 4 atomic layers. The lowest 2 are held at the bulk's places. A wide search with a learned potential then found this form, in which the second layer's N have moved up into the top one. In rev-vdW-DF2, in our DFT code and a larger cell, it's 1.7 eV per nm² lower than the relaxed cut. It keeps the lattice constants of r²SCAN+rVV10, and was relaxed again in each layer's own cell.", "caveat": "In r²SCAN+rVV10 this slab can have weak magnetic moments, which may be an artefact of the functional. The values here are with no spin. A layer may bind the face as it was cut so much more strongly as to undo this form, which the search didn't try."}, "molecule": {"formula": "C₈H₁₉N", "smiles": "NCCCCCCCC", "R": "octyl"}, "equation": "R–NH₂ → RNH₂*", "notation": "* marks what is on the face, and a negative energy is downhill from the clean face and the gas. A tilt is from the face's normal, and the thickness runs from the clean face's highest atom to each molecule's highest, both other than H, and is averaged over the cell's molecules. The change of work function is that of the vacuum level over the face, against that under the slab.", "layers": [{"molecules_per_nm²": 5.54, "area_per_molecule_Å²": 18.0, "molecules_in_the_cell": 1, "k_points": "10×10", "energy_of_the_equation_per_molecule_eV": {"rev-vdW-DF2": -1.59, "r²SCAN+rVV10": -1.73, "optB88-vdW": -1.87, "BEEF-vdW": -1.0}, "energy_per_area_in_rev-vdW-DF2_eV_per_nm²": -8.8, "change_of_work_function_eV": {"rev-vdW-DF2": -2.45, "r²SCAN+rVV10": -2.43, "optB88-vdW": -2.43}, "work_function_of_the_clean_slab_eV": {"rev-vdW-DF2": 4.0, "r²SCAN+rVV10": 3.64, "optB88-vdW": 4.01, "BEEF-vdW": 3.96}, "tilt_of_each_tail_degrees": [22], "thickness_Å": 11.5, "gauche_bonds_within_the_cell's_tails": 0, "each_molecule's_bonds_to_the_face_Å": ["N–Mo 2.29"], "packings_relaxed_with_the_potential": 59, "DFT's_other_packings_above_it_eV_per_molecule": [0.0, 0.05]}, {"molecules_per_nm²": 3.69, "area_per_molecule_Å²": 27.1, "molecules_in_the_cell": 2, "k_points": "5×7", "energy_of_the_equation_per_molecule_eV": {"rev-vdW-DF2": -1.71, "r²SCAN+rVV10": -1.85, "optB88-vdW": -1.96, "BEEF-vdW": -1.16}, "energy_per_area_in_rev-vdW-DF2_eV_per_nm²": -6.3, "change_of_work_function_eV": {"rev-vdW-DF2": -2.11, "r²SCAN+rVV10": -2.03, "optB88-vdW": -2.1}, "work_function_of_the_clean_slab_eV": {"rev-vdW-DF2": 4.0, "r²SCAN+rVV10": 3.64, "optB88-vdW": 4.01, "BEEF-vdW": 3.96}, "tilt_of_each_tail_degrees": [49, 50], "thickness_Å": 8.5, "gauche_bonds_within_the_cell's_tails": 0, "each_molecule's_bonds_to_the_face_Å": ["N–Mo 2.32", "N–Mo 2.29"], "packings_relaxed_with_the_potential": 80, "DFT's_other_packings_above_it_eV_per_molecule": [0.03, 0.03]}], "between_the_densities": {"molecules_per_nm²_with_the_lowest_energy_per_molecule": {"rev-vdW-DF2": 3.69, "r²SCAN+rVV10": 3.69, "optB88-vdW": 3.69, "BEEF-vdW": 3.69}, "one_density_is_within_0.05_eV_of_the_lowest_in_every_method": true, "energy_of_each_added_molecule_eV": {"from 3.69 to 5.54 per nm²": {"rev-vdW-DF2": -1.3, "r²SCAN+rVV10": -1.5, "optB88-vdW": -1.7, "BEEF-vdW": -0.7}}, "note": "An added molecule's energy is a small difference between two layers, which magnifies their errors several times."}, "structure_of_one_layer": {"molecules_per_nm²": 5.54, "cell_Å": [[3.004, -3.004, 0.0], [3.004, 3.004, 0.0], [0.0, 0.0, 36.0]], "atoms_Å": ["Mo 3.00 0.00 1.00 held", "N 1.50 -1.50 1.11 held", "Mo 0.00 0.00 1.22 held", "Mo 1.50 1.50 2.97 held", "N 3.00 0.00 3.09 held", "Mo 1.50 -1.50 3.20 held", "Mo 2.97 3.00 5.06", "Mo 3.04 0.01 5.13", "Mo 1.51 -1.41 6.99", "N 2.92 2.99 7.10", "Mo 1.53 1.37 6.98", "N 3.12 -0.03 7.22", "N 1.72 -1.68 9.26", "C 0.73 -1.40 10.31", "C 1.01 -2.18 11.59", "C -0.01 -1.97 12.71", "C 0.28 -2.82 13.95", "C -0.72 -2.62 15.09", "C -0.42 -3.47 16.32", "C -1.40 -3.25 17.47", "C -1.12 -4.12 18.70", "H 1.88 -2.70 9.19", "H 2.63 -1.25 9.47", "H -0.27 -1.67 9.90", "H 0.72 -0.31 10.50", "H 1.06 -3.26 11.34", "H 2.02 -1.91 11.97", "H -1.03 -2.22 12.33", "H -0.05 -0.90 12.99", "H 0.30 -3.88 13.67", "H 1.30 -2.58 14.31", "H -0.73 -1.55 15.38", "H -1.74 -2.84 14.73", "H 0.61 -3.26 16.67", "H -0.42 -4.54 16.03", "H -2.43 -3.44 17.11", "H -1.37 -2.19 17.77", "H -0.12 -3.92 19.11", "H -1.17 -5.19 18.45", "H -1.86 -3.93 19.50"]}, "run_times": ["rev-vdW-DF2 relaxation of a molecule in VASP, with the learned potential PET-MAD-S choosing the steps, 2 runs (28 atoms): 209 to 240 s each on 32 vCPUs (AMD EPYC, Intel Xeon).", "single points of a molecule in VASP, in rev-vdW-DF2, optB88-vdW, BEEF-vdW (28 atoms): 288 s on 32 vCPUs (AMD EPYC).", "single points of a molecule in VASP, in r²SCAN+rVV10 (28 atoms): 267 s on 32 vCPUs (AMD EPYC).", "search over packings with the learned potential PET-MAD-S and D3 (40 atoms): 175 s on 16 vCPUs (AMD EPYC).", "rev-vdW-DF2 relaxation in VASP, with the learned potential PET-MAD-S choosing the steps, 7 runs (12 to 40 atoms): 526 to 2,993 s each on 16 vCPUs (AMD EPYC, Intel Xeon).", "single points in VASP, in rev-vdW-DF2, optB88-vdW, BEEF-vdW, 3 runs (12 to 40 atoms): 614 to 3,283 s each on 16 vCPUs (AMD EPYC, Intel Xeon).", "single points in VASP, in r²SCAN+rVV10, 4 runs (12 to 92 atoms): 955 to 6,887 s each on 32 vCPUs (AMD EPYC, Intel Xeon).", "single points in VASP, in rev-vdW-DF2, with spin (40 atoms): 535 s on 16 vCPUs (Intel Xeon).", "search over packings with the learned potential PET-MAD-S and D3 (92 atoms): 524 s on 32 vCPUs (AMD EPYC).", "rev-vdW-DF2 relaxation in VASP, with the learned potential PET-MAD-S choosing the steps, 3 runs (92 atoms): 3,558 to 5,189 s each on 32 vCPUs (Intel Xeon).", "single points in VASP, in rev-vdW-DF2, optB88-vdW, BEEF-vdW (92 atoms): 3,898 s on 32 vCPUs (Intel Xeon).", "single points in VASP, in rev-vdW-DF2, with spin (92 atoms): 1,402 s on 32 vCPUs (Intel Xeon)."]}